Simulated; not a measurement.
{"series": "Domain walls in PbTiO₃, on its own relaxed lattice", "what_changes": "the wall", "about": "These values are gathered from the members' own records, and the series may have further members that aren't given here. A pair of members is compared in the methods that have both. The methods disagree on it if two put it in opposite orders, each by more than any stated margin, and it's otherwise too close to tell if one is within that margin. Signs are counted likewise. A percentage is null where the mean size is within the margin. Agreement between methods doesn't show that they're right.", "quantities": [{"quantity": "the wall's energy, in mJ/m²", "methods_and_checks": ["Plane-wave PAW DFT at 0 K in the DFT code. r²SCAN+rVV10, r²SCAN and PBEsol each have their own structures, and the LDA and HSE06 are single points on the first's. No directly measured wall energy was found to check these against."], "members": [{"member": "180° wall on (100)", "r²SCAN+rVV10": 221.6, "r²SCAN": 309.0, "PBEsol": 231.9, "LDA": 230.1, "HSE06": 243.6}, {"member": "180° wall on (110)", "r²SCAN+rVV10": 192.7, "r²SCAN": 262.4, "PBEsol": 197.1, "LDA": 192.8, "HSE06": 207.3}, {"member": "head-to-tail 90° wall on (101)", "r²SCAN+rVV10": 69.5, "r²SCAN": 110.2, "PBEsol": 73.4, "LDA": 74.3, "HSE06": 85.8}], "agreement": {"margin": 2.0, "all methods": {"on_each_member's_sign": {"agree": 3, "disagree": 0}, "on_each_pair's_order": {"agree": 3, "disagree": 0}}, "r²SCAN against r²SCAN+rVV10": {"on_each_member's_sign": {"agree": 3, "disagree": 0}, "on_each_pair's_order": {"agree": 3, "disagree": 0}, "mean_difference": 65.9, "mean_absolute_difference_as_percent_of_the_mean_size": 40.9, "mean_absolute_difference_in_changes_between_members_as_percent_of_their_mean_size": 30.7}, "PBEsol against r²SCAN+rVV10": {"on_each_member's_sign": {"agree": 3, "disagree": 0}, "on_each_pair's_order": {"agree": 3, "disagree": 0}, "mean_difference": 6.2, "mean_absolute_difference_as_percent_of_the_mean_size": 3.8, "mean_absolute_difference_in_changes_between_members_as_percent_of_their_mean_size": 4.2}, "LDA against r²SCAN+rVV10": {"on_each_member's_sign": {"agree": 3, "disagree": 0}, "on_each_pair's_order": {"agree": 3, "disagree": 0}, "mean_difference": 4.47, "mean_absolute_difference_as_percent_of_the_mean_size": 2.8, "mean_absolute_difference_in_changes_between_members_as_percent_of_their_mean_size": 5.5}, "HSE06 against r²SCAN+rVV10": {"on_each_member's_sign": {"agree": 3, "disagree": 0}, "on_each_pair's_order": {"agree": 3, "disagree": 0}, "mean_difference": 17.6, "mean_absolute_difference_as_percent_of_the_mean_size": 10.9, "mean_absolute_difference_in_changes_between_members_as_percent_of_their_mean_size": 4.9}}}, {"quantity": "the barrier to one step of the whole wall, in mJ/m²", "methods_and_checks": ["Plane-wave PAW DFT at 0 K in the DFT code. r²SCAN+rVV10, r²SCAN and PBEsol each have their own structures, and the LDA and HSE06 are single points on the first's. These barriers are for a periodic cell, and none has been checked against a measurement. In AlN eight defects' effects on one changed by 100% of their mean size, on average, in a cell of twice the area."], "members": [{"member": "180° wall on (100)", "r²SCAN+rVV10": 137.0, "r²SCAN": 444.1, "PBEsol": 192.4, "LDA": 150.9, "HSE06": 169.6}, {"member": "180° wall on (110)", "r²SCAN+rVV10": 112.2, "r²SCAN": 350.3, "PBEsol": 158.7, "LDA": 126.7, "HSE06": 140.1}, {"member": "head-to-tail 90° wall on (101)", "r²SCAN+rVV10": 8.0, "r²SCAN": 52.1, "PBEsol": 13.6}], "agreement": {"margin": 2.0, "all methods": {"on_each_member's_sign": {"agree": 3, "disagree": 0}, "on_each_pair's_order": {"agree": 3, "disagree": 0}}, "r²SCAN against r²SCAN+rVV10": {"on_each_member's_sign": {"agree": 3, "disagree": 0}, "on_each_pair's_order": {"agree": 3, "disagree": 0}, "mean_difference": 196.0, "mean_absolute_difference_as_percent_of_the_mean_size": 229.1, "mean_absolute_difference_in_changes_between_members_as_percent_of_their_mean_size": 203.9}, "PBEsol against r²SCAN+rVV10": {"on_each_member's_sign": {"agree": 3, "disagree": 0}, "on_each_pair's_order": {"agree": 3, "disagree": 0}, "mean_difference": 35.8, "mean_absolute_difference_as_percent_of_the_mean_size": 41.8, "mean_absolute_difference_in_changes_between_members_as_percent_of_their_mean_size": 38.6}, "LDA against r²SCAN+rVV10": {"on_each_member's_sign": {"agree": 2, "disagree": 0}, "on_each_pair's_order": {"agree": 1, "disagree": 0}, "mean_difference": 14.2, "mean_absolute_difference_as_percent_of_the_mean_size": 11.4, "mean_absolute_difference_in_changes_between_members_as_percent_of_their_mean_size": 2.4}, "HSE06 against r²SCAN+rVV10": {"on_each_member's_sign": {"agree": 2, "disagree": 0}, "on_each_pair's_order": {"agree": 1, "disagree": 0}, "mean_difference": 30.2, "mean_absolute_difference_as_percent_of_the_mean_size": 24.3, "mean_absolute_difference_in_changes_between_members_as_percent_of_their_mean_size": 19.0}}}]}